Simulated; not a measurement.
{"reaction": "Pt(MeCp)(CH3)3 + CH3OH → Pt(CH3O)(CH3)3 + MeCpH", "what": "Protolysis in the gas: the CH3O of CH3OH takes the place of MeCp on Pt, and that leaves with its H.", "abbreviations": {"MeCpH": "1-methylcyclopentadiene, C6H8", "MeCp": "methylcyclopentadienyl, C6H7"}, "about": "One reaction of two uncharged molecules in the gas. The first is a precursor for atomic layer or chemical vapour deposition, a fragment of one or the product of its earlier exchanges, and the other a co-reactant, etchant, by-product or radical that it may meet. Such reactions run where doses overlap, and are only analogues of those on a surface. The reaction was listed by rule, so the same pair may react faster in another way, and its molecules may never have been made. Each is taken as a monomer, though some, such as BH3 and many of Al's, dimerise. Formulas show which atoms are joined, and no multiple bonds.", "method": {"program": "PySCF 2.15.1, in Gaussian basis sets with density fitting. Elements beyond Kr have scalar-relativistic core potentials, and lighter ones no relativity.", "search": "The learned potential OrbMol-v2 searched each molecule's shapes, conformers and spins. It sought the path from random guesses with the bonds half made, and by drawing the free molecules together, and followed each saddle down on both sides. Isomers of one complex are taken to interconvert freely.", "structures": "The lowest few forms of each molecule and the lowest path's saddles were relaxed in ωB97X-D3(BJ), in def2-TZVP with def2-SVP on C and H. So were that path's intermediates, and the reactants' complex and the deepest one where the potential binds them by over 34 kJ/mol, in one whole spin. That functional also gave the harmonic vibrations (by finite differences), the dipoles, the Mayer bond orders and the Hirshfeld charges, whose free atoms are spherical, spin-restricted Hartree–Fock ones.", "energies": "Single points on those structures in def2-TZVPD, with no counterpoise correction. ωB97M-V is the main method, and each molecule has the spin that is lowest in it. Open shells are unrestricted, and so is a singlet saddle, pair's complex or molecule with a partly filled d shell, where ωB97X-D3(BJ) finds that lower. Those states were tested for stability only in that functional, from which the others start. The d⁰ molecules of Cr, Ru and Os were tested too, unless a doubt says otherwise, but are taken as open shells only where all four functionals prefer that by 8 kJ/mol or more, since exact exchange favours it. Other singlet molecules are restricted and untested. r²SCAN has no exact exchange, and usually puts barriers too low. Spin–orbit coupling is left out, but for the levels of free O, OH and halogen atoms, which are from separate first-order PBE0 runs in our DFT code.", "thermal_terms": "Ideal gases at 1 bar, of rigid rotors with unscaled harmonic vibrations, each in one conformer. The entropy of modes under about 100 cm⁻¹ is damped by Grimme's formula. All the methods share these terms.", "rates": "Transition-state theory from the free reactants over each saddle, with Eckart's tunnelling. That is in series with their meeting, as hard spheres 5 Å across, and with the products' parting, by detailed balance with such a meeting (or for a single product, with its falling apart at kT/h). They're forward rates, in the limit of high pressure, with any complex in a steady state. An error of 10 kJ/mol changes one eightfold at 300 °C. The shared entropies' error can be tenfold too, and isn't in the spread."}, "known_errors": ["Against measurements on small molecules, ωB97M-V missed three of our five marks. Its reaction enthalpies are off by 7 kJ/mol on average (8%) in 27 cases with no transition metal, which passed, and by 20 (24%) in 14 with one, which missed. Its 16 rates of abstraction are off threefold on average, which passed. Its 12 other rates are off twentyfold, and their changes between like cases by 106%, which missed. The worst are its only two of transition metals: Ti(NMe2)4 with NH3 is ten million times too slow, for no known reason, and Fe(CO)4 with H2, which changes spin, 20,000 times too fast. Its 20 activation energies are off by 7 kJ/mol (42%), which missed. In that order CCSD(T), which lacks that Ti case, is off by 6%, 16%, elevenfold, eightfold and 21%. Four more cases have no calculated rate. Nearly all the rates are of silanes and germanes, and none is of Mo, W, Ru, Rh or Ir, nor of an exchange between centres, a silylation, an addition to an oxo or a transfer of O.", "In 47 random cases with a rate, most of them small, a separate search from other random starts gave one over ten times higher in 1 (2%), by 300,000 times, and over ten times lower in 2.", "DFT refines only the potential's lowest saddle for a stage, unless that fails. "], "molecules": {"Pt(MeCp)(CH3)3": {"spin": "singlet", "reacting_bonds": ["Pt–C 2.31 Å, order 0.29; summed over that group's 5 donor atoms, 1.36"], "charges_e": ["Pt +0.49"], "dipole_D": 1.75, "symmetry_number": 1}, "CH3OH": {"spin": "singlet", "reacting_bonds": ["H–O 0.96 Å, order 0.98"], "dipole_D": 1.78, "symmetry_number": 1}, "Pt(CH3O)(CH3)3": {"spin": "singlet", "reacting_bonds": ["Pt–O 1.96 Å, order 0.69"], "charges_e": ["Pt +0.53"], "dipole_D": 1.96, "symmetry_number": 1}, "MeCpH": {"spin": "singlet", "reacting_bonds": ["H–C 1.11 Å, order 0.92"], "dipole_D": 0.74, "symmetry_number": 1}}, "reaction_enthalpy_at_298_K_kJ_mol": {"ωB97M-V": 152.0, "PW6B95-D3(BJ)": 147.8, "PBE0-D3(BJ)": 146.1, "r²SCAN-D4": 127.8, "range": "24.2 kJ/mol, 17% of their mean size", "signs": "agree"}, "of_which_zero_point_kJ_mol": -2.5, "reaction_entropy_at_298_K_J_mol_K": 27.6, "ωB97M-V_reaction_free_energy_at_1_bar_kJ_mol": {"100 °C": 141.7, "200 °C": 138.8, "300 °C": 136.0, "400 °C": 133.3}, "paths": [{"whole_spin": "singlet", "tries": 128, "path": "The lowest found. A lower one may exist.", "stages": [{"saddle_between": "the reactants' complex and the products' complex, by descents on the potential, whose saddle is like this one", "imaginary_mode_cm-1": "546i", "enthalpy_over_the_free_reactants_at_298_K_kJ_mol": {"ωB97M-V": 86.8, "PW6B95-D3(BJ)": 88.2, "PBE0-D3(BJ)": 74.5, "r²SCAN-D4": 51.9, "range": "36.3 kJ/mol, 48% of their mean size", "signs": "agree"}, "of_which_zero_point_kJ_mol": -3.5, "entropy_at_298_K_J_mol_K": -179.0, "parting": ["Pt–C 2.41 Å, order 0.29; summed over that group's 5 donor atoms, 0.61", "H–O 1.43 Å, order 0.23"], "forming": ["Pt–O 2.11 Å, order 0.41", "H–C 1.23 Å, order 0.66"], "charge_on_the_first_reactants_atoms_e": 0.18, "structure_Å": "Pt 0.00 0.00 0.00; C -0.21 0.98 -1.74; H -0.67 0.27 -2.44; H -0.89 1.83 -1.54; H 0.75 1.36 -2.12; C 1.68 -0.79 -0.80; H 1.48 -1.19 -1.80; H 1.99 -1.61 -0.13; H 2.50 -0.05 -0.86; C 1.10 1.59 0.68; H 1.36 1.44 1.75; H 0.53 2.53 0.61; H 2.03 1.72 0.12; C -3.51 0.96 0.00; H -4.56 0.92 0.33; H -3.46 0.48 -1.00; H -3.22 2.02 -0.11; C -2.61 0.25 0.96; C -1.55 0.78 1.67; H -1.30 1.84 1.72; C -0.96 -0.28 2.50; H -0.12 -0.15 3.18; C -1.68 -1.43 2.30; H -1.49 -2.39 2.77; C -2.70 -1.19 1.26; H -3.68 -1.69 1.29; C -0.58 -2.91 -0.83; H 0.23 -2.98 -1.58; H -0.17 -3.25 0.14; H -1.37 -3.62 -1.13; O -1.12 -1.61 -0.76; H -2.12 -1.59 0.26"}], "lowest_complexes_found": [{"what": "the products' complex", "enthalpy_over_the_free_reactants_at_298_K_kJ_mol": {"ωB97M-V": 69.4, "PW6B95-D3(BJ)": 73.9, "PBE0-D3(BJ)": 68.7, "r²SCAN-D4": 47.2, "range": "26.7 kJ/mol, 41% of their mean size", "signs": "agree"}, "entropy_at_298_K_J_mol_K": -176.1, "parting": ["Pt–C 2.45 Å, order 0.25; summed over that group's 5 donor atoms, 0.50", "H–O 4.55 Å, order 0.00"], "forming": ["Pt–O 2.01 Å, order 0.63", "H–C 1.10 Å, order 0.92"], "charge_on_the_first_reactants_atoms_e": 0.27}]}], "rates": {"°C": [100, 200, 300, 400], "log10_rate_constant_cm3_per_molecule_and_s": {"ωB97M-V": [-29.4, -25.3, -23.4, -22.0], "PW6B95-D3(BJ)": [-28.9, -25.4, -23.5, -22.1], "PBE0-D3(BJ)": [-28.5, -24.3, -22.3, -21.1], "r²SCAN-D4": [-26.0, -22.2, -20.3, -19.3], "range": [3.4, 3.2, 3.2, 2.8]}, "ωB97M-V_log10_chance_per_collision": [-20.0, -16.0, -14.1, -12.8], "ωB97M-V_limited_at_300_°C_by": "a saddle", "ωB97M-V_tunnelling_factor_at_the_highest_saddle": [1.0, 1.0, 1.0, 1.0]}, "run_times": ["search over shapes, conformers and spins, with the learned potential OrbMol-v2 (26 atoms): 144 s on 16 vCPUs (AMD EPYC).", "ωB97X-D3(BJ) relaxations and vibrations, and single points in four functionals, in PySCF, 2 runs (18 to 26 atoms): 810 to 2,424 s each on 8 vCPUs (AMD EPYC, Intel Xeon).", "search over shapes, conformers and spins, with the learned potential OrbMol-v2, 3 runs (6 to 18 atoms): 12 to 85 s each on 4 vCPUs (AMD EPYC, Intel Xeon).", "ωB97X-D3(BJ) relaxations and vibrations, and single points in four functionals, in PySCF, 2 runs (6 to 14 atoms): 31 to 354 s each on 4 vCPUs (AMD EPYC).", "search for a reaction's path, with the learned potential OrbMol-v2, 2 runs (32 atoms): 1,314 to 1,808 s each on 16 vCPUs (AMD EPYC).", "ωB97X-D3(BJ) saddle search and vibrations, and single points in four functionals, in PySCF (32 atoms): 3,091 s on 16 vCPUs (AMD EPYC).", "ωB97X-D3(BJ) relaxation of a complex, its vibrations, and single points in four functionals, in PySCF (32 atoms): 3,565 s on 16 vCPUs (AMD EPYC)."]}